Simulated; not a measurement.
{"formula": "Y4Mn7Ge6", "space_group": "Im-3m", "property": "orbital make-up of the electronic states", "method": {"name": "r²SCAN, with Löwdin's projections of the states", "program": "our DFT code", "known_error": "In our tests on 61 crystals, our DFT code and VASP agreed within 0.05 eV on a centre and 1 point on a share nine times in ten, but another choice of orbitals often changes a share by 10 to 60% of itself, and typically moves a centre by 0.1 eV, or by 0.3 for an early metal's d and 0.7 for a metal's p."}, "notes": ["Our DFT code projects the states on free atoms' orbitals, made orthogonal by Löwdin's method, and our own script averages over energy, so counts and shares are approximate.", "A shell's centre is the mean energy of the middle 80% of its filled states, over all its element's atoms, and its marks are the means around their 10% and 90% points. Its count includes its share of the bonds, so a formally empty shell has one too.", "Energies are from the Fermi level, and states are counted down to −12 eV, or −17 for Y 4d, Ge 4s and Ge 4p. A shell may have gaps between its marks, so its centre is a mean and needn't be a level. Weight in a distant band can pull a mark far out, and the centre too.", "Densities of states are of both spins, and are converged to about 5%, except beside narrow peaks and in dips. Those at the Fermi level are averaged over about 0.1 eV, so beside a steep edge they take in its tail.", "The rest of the states lies in shells that aren't named, such as most elements' outer s, or in no orbital, as between the atoms. Most metals' empty p shells aren't projected on, so their neighbours' counts and shares take in part of that weight.", "The d shell of Y is wide enough to take in part of the neighbours' states, so its weight in the filled states and at the Fermi level can be too high.", "The remaining notes are on the crystal's structure and ground state.", "r²SCAN can give a metal moments that are too large, or that the real one lacks, and can choose the wrong order.", "r²SCAN's large moments on Mn made several metals' volumes over 5% too large in our tests."], "structure": {"cell": {"a": 8.529}, "sites": [["Y", "8c", 0.25, 0.25, 0.25], ["Mn", "2a", 0, 0, 0], ["Mn", "12d", 0.25, 0, 0.5], ["Ge", "12e", 0.3129, 0, 0]], "relaxed_in": "r²SCAN", "starting_structure": "a guess, made by putting other elements into a known structure and scaling its cell"}, "values": {"filled_shells": {"Y 4d": {"electrons_per_atom": 2.4, "centre_eV": -2.69, "lower_mark_eV": -7.2, "upper_mark_eV": -0.6}, "Mn 3d": {"electrons_per_atom": 5.5, "centre_eV": -3.46, "lower_mark_eV": -4.5, "upper_mark_eV": -1.4}, "Ge 4s": {"electrons_per_atom": 1.5, "centre_eV": -9.05, "lower_mark_eV": -10.4, "upper_mark_eV": -5.0}, "Ge 4p": {"electrons_per_atom": 3.3, "centre_eV": -3.11, "lower_mark_eV": -5.4, "upper_mark_eV": -1.2}}, "states_at_the_fermi_level_per_eV_per_atom": 0.52, "mean_states_per_eV_per_atom_in_ranges_from_the_fermi_level": {"−1.5 to 0 eV": 0.44, "−0.3 to 0 eV": 0.36, "0 to 0.3 eV": 0.69, "0 to 1.5 eV": 0.96}, "shares_at_the_fermi_level_percent": {"Mn 3d": 54, "Y 4d": 23, "Ge 4p": 9, "Ge 4s": 2, "the rest": 12}, "states_at_the_fermi_level_per_eV_per_atom_of_its_element": {"Y 4d": 0.5, "Mn 3d": 0.69, "Ge 4s": 0.032, "Ge 4p": 0.13}}, "ground_state": {"method": "r²SCAN", "program": "our DFT code", "energy_above_hull_meV_per_atom": 118, "magnetic_order": "antiferromagnetic"}, "notes_on_the_results": {"notes": ["Within 1.5 eV of the Fermi level the density of states, per eV and atom and averaged over about 0.1 eV, is highest (1.42) at +0.55 eV. It stays above half of that from +0.18 to +1.03 eV. Within 1.5 eV of the Fermi level it is lowest (0.23) at −0.50 eV."]}, "run_times": {"this_property": ["Our DFT code, r²SCAN single point with density of states (34 atoms, 4×4×4 k-mesh, 8×8×8 k-mesh for the density of states, spin-polarised): 2.3 min on 16 vCPUs (Intel Xeon)."]}}